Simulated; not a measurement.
{"formula": "BaPd8O16", "space_group": "Pc", "property": "magnetic ground state among collinear orders", "method": {"name": "r²SCAN", "program": "dft", "known_error": "On oxides and halides that come out as metals without a U in our tests, it told rightly whether a magnet has a net moment or is an antiferromagnet in 25 of 44, and gave moments to 32 of 38 that have no magnetic order. Its competing phases and elements may have used any of our builds. Put on one zero, their energies agreed within 0.13 meV per atom in nine of ten, but about one magnetic run in fifty ended in another state."}, "notes": ["The moments are spins alone, and a site's is that within a sphere whose radius is about 0.4 of its atom's shortest bond.", "A label such as Pd7 counts that element's sites, in the structure's order.", "The polarisation is averaged over about 0.1 eV.", "Without a U, r²SCAN can turn an insulating oxide or halide with moments into a metal.", "r²SCAN can give a metal moments that are too large, or that the real one lacks, and can choose the wrong order."], "caution": "Some of these results are doubtful; see the notes after them.", "values": {"magnetic_order": "ferromagnetic", "kind_of_order_is_decided_in_this_method": true, "net_moment_μB_per_formula_unit": 2.0, "magnetisation_T": 0.075, "site_moments_μB": {"Pd7": 0.09, "Pd1": 0.16, "Pd8": 0.13, "Pd2": 0.16, "Pd6": 0.26, "Pd3": 0.14, "Pd5": 0.16, "Pd4": 0.13, "O16": 0.07, "O1": 0.07, "O15": 0.08, "O2": 0.04, "O12": 0.08, "O5": 0.07, "O11": 0.11, "O6": 0.04}, "spin_polarisation_at_fermi_level_percent": 88, "list_of_orders": [{"order": "parallel spins", "energy_meV_per_magnetic_atom": 0}, {"order": "parallel spins on Pd with the smaller Pd opposed (0.2 μB on only 1/4 of the Pd)", "energy_meV_per_magnetic_atom": 4.4}, {"order": "spins opposed in none of the Pd–Pd pairs at 3.05 Å, half at 3.54 Å and 1/5 at 5.34 Å (0.2 μB on only 1/4 of the Pd)", "energy_meV_per_magnetic_atom": 4.5}, {"order": "spins opposed in all of the Pd–Pd pairs at 3.05 Å and all at 5.34 Å (0.2 μB on only 1/4 of the Pd)", "energy_meV_per_magnetic_atom": 7.0}]}, "structure": {"cell": {"a": 9.658, "b": 6.189, "c": 13.927, "beta": 131.74}, "sites": [["Ba", "2a", 0, 0.1283, 0], ["Pd", "2a", 0.1789, 0.1251, 0.3365], ["Pd", "2a", 0.18, 0.3756, 0.8336], ["Pd", "2a", 0.465, 0.3744, 0.6386], ["Pd", "2a", 0.471, 0.1248, 0.1416], ["Pd", "2a", 0.526, 0.1251, 0.8524], ["Pd", "2a", 0.5354, 0.3756, 0.3567], ["Pd", "2a", 0.8139, 0.1259, 0.6588], ["Pd", "2a", 0.814, 0.3751, 0.1611], ["O", "2a", 0.0637, 0.3696, 0.2063], ["O", "2a", 0.0653, 0.1206, 0.7069], ["O", "2a", 0.251, 0.3776, 0.4509], ["O", "2a", 0.2538, 0.1276, 0.953], ["O", "2a", 0.3459, 0.1209, 0.6572], ["O", "2a", 0.3528, 0.3716, 0.1622], ["O", "2a", 0.3993, 0.1266, 0.353], ["O", "2a", 0.4131, 0.3762, 0.8665], ["O", "2a", 0.5736, 0.1264, 0.6169], ["O", "2a", 0.5769, 0.3766, 0.1213], ["O", "2a", 0.652, 0.3654, 0.834], ["O", "2a", 0.6539, 0.1166, 0.3371], ["O", "2a", 0.7401, 0.1259, 0.0419], ["O", "2a", 0.7449, 0.3769, 0.5443], ["O", "2a", 0.9226, 0.1202, 0.2874], ["O", "2a", 0.9275, 0.371, 0.7879]], "relaxed_in": "r²SCAN", "starting_structure": "a guess, made by putting other elements into another crystal's structure, and relaxing or resizing it with learned potentials"}, "ground_state": {"method": "r²SCAN", "program": "dft", "energy_above_hull_meV_per_atom": 0}, "notes_on_the_results": {"notes": ["By their coarse meshes of k-points, the list's energies can be several meV off.", "The crystal's relaxation began in space group P2/c with 50 atoms in the primitive cell, and didn't keep that symmetry.", "This is the lowest state found from 15 collinear starts. The list's distances and energies, per magnetic atom, are from rougher runs with fewer k-points, on the structure relaxed from parallel spins. With the two compared states relaxed and with the full k-points, the best other state (spins opposed in none of the pairs at 3.05 Å, half at 3.54 Å and none at 5.34 Å) lies 4.3 meV per magnetic atom higher. The list leaves out further states, from +9.1 up. The atoms that count as magnetic here are 3/4 of the Pd.", "The ground state's Fermi level lies about 0.3 eV above a gap of about 0.5 eV, with 4 electrons between them for every 50 atoms. The minority spin has a gap of 0.88 eV, with the Fermi level within 0.05 eV of its upper edge."]}}